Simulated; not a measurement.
{"material": "Cmc2₁ WP₂(010) on P6₃/mmc Na₃Sb(10-11)", "family": "metals on semiconductors and insulators", "design": {"substrate": "Na3Sb", "film": "WP2", "fit": 1}, "method": "One abrupt interface between two stoichiometric slabs in vacuum, at 0 K, with the film strained to the substrate. Indices are on the axes of each space group's standard setting. Each crystal was relaxed beforehand in r²SCAN+rVV10 in VASP. The learned potential PET-MAD ranked its faces and endings, and with D3 chose the arrangement, and but for magnetic metals and some other magnets set the film's thinning and inner displacements and each slab's far face, which DFT holds as they are. r²SCAN+rVV10 in our DFT code (PAW, 480 eV, dipole correction) relaxed up to 6 Å on each side of the interface, and the same atoms of each slab alone, for up to three pairs of endings. The values are those of the pair with the highest work of separation less the cost of its two cuts, which is the potential's less what the bare slabs gain in DFT. Band edges are those of the unstrained bulk crystals in HSE06, plus any spin–orbit shift from r²SCAN in VASP, lined up by the atoms' potentials in each slab's middle, and followed to the interface along any field there.", "check_against_measurements": {"summary": "The barriers were compared with published measurements on 249 pairs, whatever face was measured and with a pair's two barriers related by its measured gap, and were 0.45 eV off for electrons and 0.53 for holes (root mean square), with the largest misses on wide gaps. Their differences between two substrates under one metal beat predicting none, though for electrons only narrowly without the gaps of over 5 eV, but those between two metals on one substrate didn't: they were 0.44 eV off against 0.38, though 70% of those measured at 0.2 eV or more had the right sign. The works were compared with those of 62 pairs, mostly from liquid drops on ceramics or glass and then raised by 28% (the median by which the solid metals' calculated surface energies exceed their liquids' measured surface tensions), and were 0.76 J/m² too high on average, most of all on nitrides, SiC and diamond, and their differences were worse than predicting none (1.04 against 0.54 J/m²). The dipole is unchecked. Where two metals' barriers were calculated to differ by 0.65 eV or more, the measured difference was typically a third of that, so a ranking of metals is the calculation's, and may not hold in real contacts. The 25 electron barriers that were calculated at 0.6 eV or less, with 1.5 eV or more for holes, were 0.5 eV too low on average. About a fifth of the library was added after this comparison: most of its magnets, ordered alloys and semimetals, every crystal of over 24 atoms, and those with Pr, Nd or a noble gas. Eleven electron barriers with those metals, seven of them Cr's, were then 0.77 eV off, or 0.43 without Cr on BN, which was 2.2 eV too low. Three more were stopped unfinished.", "properties": {"electron barrier": {"bar": "missed, with an error in a change of substrate of 0.63 eV, against a bar of 0.40 and 1.31 for predicting no change", "least_change_taken_as_resolved": "0.65 eV"}, "hole barrier": {"bar": "missed, with an error in a change of substrate of 0.80 eV, against a bar of 0.40 and 1.71 for predicting no change", "least_change_taken_as_resolved": "0.8 eV"}}, "failed": {"a barrier's change between two metals on one substrate": "an error of 0.44 eV, against a bar of 0.40 and 0.38 for predicting no change", "work of separation": "an error in a change of 1.04 J/m², against a bar of 0.45 and 0.54 for predicting no change"}}, "known_limit": "Against measurements of liquid metals on crystals with a gap, this method's works of separation did worse than predicting no change. They are those of ideal, clean faces, and can be many times the measured ones, above all on diamond, SiC and nitrides.", "warnings": ["Nothing tests how far the two crystals would react in time, or whether this interface could be grown. Other faces, endings or oxygen contents can give very different values."], "substrate": {"formula": "Na3Sb", "space_group": "P6_3/mmc", "lattice_lengths_A": [5.298, 5.298, 9.427], "face": "(10-11)", "cells_in_the_ending": 1, "outer_planes_before_relaxing": "Na, Na₂ at 0.7 Å, Sb at 1.4 Å, Sb at 2.1 Å", "on_the_relaxed_bare_face": "each element's outermost atom lies at a depth of 0.0 Å for Na and 1.1 Å for Sb", "hse06_gap_eV": 0.89, "r2scan_rvv10_gap_without_spin_orbit_coupling_eV": 0.99, "spin_orbit_coupling_included": true, "bare_ionisation_energy_eV": 3.04, "bare_electron_affinity_eV": 2.15}, "film": {"formula": "WP2", "space_group": "Cmc2_1", "lattice_lengths_A": [3.172, 11.144, 4.972], "face": "(010)", "cells_in_the_ending": 1, "outer_planes_before_relaxing": "P, WP at 1.3 Å", "on_the_relaxed_bare_face": "each element's outermost atom lies at a depth of 0.0 Å for P and 1.3 Å for W", "note": "The lattice lengths are the unstrained crystal's, and the bare levels the strained film's.", "bare_work_function_eV": 4.96}, "fit": "7 cells of WP₂(010) on 2 of Na₃Sb(10-11), with [102] along [1-210], in 111.1 Å² and 222 atoms; the film is strained by +4.2% and −3.5% in the plane and +0.0% along its normal", "values": {"electron_barrier_eV": 0.26, "hole_barrier_eV": 0.63, "work_of_separation_J_per_m2": 0.77, "shortest_distance_across_A": 2.62, "interface_dipole_eV": 2.55}, "standard_errors": {"work_of_separation_J_per_m2": 0.03, "electron_barrier_eV": 0.12, "hole_barrier_eV": 0.12, "interface_dipole_eV": 0.04, "shortest_distance_across_A": 0.04}, "definitions": {"electron_barrier_eV": "The substrate's conduction edge less the Fermi level.", "hole_barrier_eV": "The Fermi level less the substrate's valence edge.", "work_of_separation_J_per_m2": "The energy to part the interface into two relaxed slabs, with the film still strained.", "shortest_distance_across_A": "The shortest distance between an atom of the substrate and one of the film.", "interface_dipole_eV": "How far joining raises the film's levels against the substrate's, from where a common vacuum level puts them.", "standard_errors": "Rough allowances for tied endings, a field in a slab, charge in r²SCAN's bands or a semimetal's gap on the k-mesh. They aren't statistical, and leave out the method's own error."}, "search": ["the learned potential PET-MAD, with D3's dispersion, relaxed 32 placings of 2 pairs of endings, and has a work of separation of 1.06 J/m² for this one", "Na₃Sb ends, before relaxing and in one cell of its face, in Na, Na₂ at 0.7 Å, Sb at 1.4 Å, Sb at 2.1 Å", "WP₂ ends, before relaxing and in one cell of its face, in P, WP at 1.3 Å"], "other_endings": ["in the same DFT with Na₃Sb ending in Na, Na₂ at 1.4 Å, Sb at 2.1 Å, Sb at 2.7 Å, which ranks 0.08 J/m² behind: electron barrier 0.49 eV, hole barrier 0.39 eV, dipole +2.47 eV and work of separation 0.71 J/m², with a bare ionisation energy of 2.88 eV for Na₃Sb and P–Sb nearest across (its joined cell's furthest atom, of Na, moved 2.07 Å; less sure, for a rearranged joined cell)", "another pair of endings ties with the first, in this ranking or in the potential's alone, so its values could have come first"], "bonding": "shortest distance across 2.62 Å (P–Sb, the film's atom first); contacts within 1.17 times their covalent radii and 0.7 Å of both atoms' shortest: P–Sb 1.8 per nm² at 2.62–2.63 Å, P–Na 12.6 per nm² at 2.67–3.17 Å, W–Na 3.6 per nm² at 3.22–3.50 Å", "structure": {"cell_A": [[-10.596, 0.0, 0.0], [-2.649, -10.484, 0.0], [0.0, 0.0, 53.76]], "symbols": "Na Na Na Sb Sb Na Na Na Na Na Na Sb Sb Na Na Na Na Na Na Sb Sb Na Na Na Na Na Na Sb Sb Na Na Na Na Na Na Sb Sb Na Na Na Na Na Na Sb Sb Na Na Na Na Na Na Sb Sb Na Na Na Na Na Na Sb Sb Na Na Na Na Na Na Sb Sb Na Na Na Na Na Na Sb Sb Na Na Na Na Na Na Sb Sb Na Na Na Na Na Na Sb Sb Na Na Na P W P P W P P W P P W P P W P P W P P W P P W P P W P P W P P W P P W P P W P P W P P W P P W P P W P P W P P W P P W P P W P P W P P W P P W P P W P P W P P W P P W P P W P P W P P W P P W P P W P P W P P W P P W P P W P P W P P W P P W P P W P P W P", "substrate_atoms": 96, "positions_from_the_learned_potential_A": [[-5.29, -5.9, 6.61], [-7.95, -10.29, 6.94], [-7.95, -2.86, 6.71], [-5.3, -8.7, 7.68], [-5.3, -3.07, 8.16], [-7.95, -7.77, 8.87], [-7.94, -0.84, 9.16], [-5.3, -5.87, 9.8], [-7.95, -3.81, 10.24], [-5.3, -8.67, 11.02], [-5.3, -1.7, 11.01], [-7.95, -6.58, 11.72], [-7.95, -1.01, 12.4], [-5.3, -5.91, 13.09], [-7.95, -9.41, 13.09], [-7.95, -3.83, 13.78], [-5.3, -1.75, 14.46], [-7.95, -6.65, 15.15], [-5.3, -10.15, 15.15], [-5.3, -4.57, 15.84], [-7.95, -9.48, 16.53], [-7.95, -3.9, 17.22], [-5.3, -7.4, 17.22], [-5.3, -1.83, 17.91], [-5.3, -10.22, 18.59], [-5.3, -4.64, 19.28], [-7.95, -8.14, 19.28], [-7.95, -2.57, 19.97], [-5.3, -7.47, 20.65], [-5.3, -1.9, 21.34], [-7.95, -5.4, 21.34], [-5.3, -10.3, 22.03], [-7.95, -8.21, 22.72], [-7.95, -2.64, 23.4], [-5.3, -6.14, 23.41], [-5.3, -0.56, 24.09], [-7.95, -5.47, 24.78], [-5.29, -10.07, 25.16], [-5.35, -3.5, 25.28], [-8.09, -8.42, 26.14], [-5.36, -6.24, 26.77], [-4.47, -1.18, 27.36], [-8.22, -4.67, 28.63], [-5.49, -9.03, 27.88], [-5.32, -3.76, 29.1], [-8.16, -9.39, 29.22], [-7.72, -1.27, 29.78], [-5.98, -6.88, 30.06], [-10.59, -5.9, 6.61], [-2.65, -10.29, 6.94], [-2.65, -2.86, 6.71], [-10.6, -8.7, 7.68], [-10.6, -3.07, 8.16], [-2.65, -7.77, 8.87], [-2.64, -0.84, 9.16], [-10.6, -5.87, 9.8], [-2.65, -3.81, 10.24], [-10.59, -8.67, 11.02], [-10.6, -1.7, 11.01], [-2.65, -6.58, 11.72], [-2.65, -1.01, 12.4], [-10.6, -5.91, 13.09], [-2.65, -9.41, 13.09], [-2.65, -3.83, 13.78], [-10.6, -1.75, 14.46], [-2.65, -6.65, 15.15], [-10.6, -10.15, 15.15], [-10.6, -4.57, 15.84], [-2.65, -9.48, 16.53], [-2.65, -3.9, 17.22], [-10.6, -7.4, 17.22], [-10.6, -1.83, 17.91], [-10.6, -10.22, 18.59], [-10.6, -4.64, 19.28], [-2.65, -8.14, 19.28], [-2.65, -2.57, 19.97], [-10.6, -7.47, 20.65], [-10.6, -1.9, 21.34], [-2.65, -5.4, 21.34], [-10.6, -10.3, 22.03], [-2.65, -8.21, 22.72], [-2.65, -2.64, 23.4], [-10.6, -6.14, 23.41], [-10.6, -0.56, 24.09], [-2.65, -5.47, 24.78], [-7.93, -0.19, 25.59], [-10.52, -3.32, 25.53], [-2.6, -8.31, 25.96], [-10.57, -6.33, 26.54], [-0.14, -0.37, 27.47], [-2.54, -4.51, 28.13], [-10.84, -8.94, 27.97], [-10.65, -2.89, 29.08], [-2.96, -8.23, 29.2], [-2.29, -0.75, 30.02], [-10.76, -6.91, 30.14], [-11.68, -5.99, 47.15], [-10.74, -4.13, 45.78], [-8.46, -5.07, 45.8], [-10.95, -5.81, 44.03], [-12.44, -7.86, 43.86], [-9.37, -5.29, 42.65], [-11.49, -7.52, 41.53], [-10.37, -5.63, 40.36], [-8.11, -6.58, 40.09], [-10.57, -7.33, 38.52], [-2.24, -6.38, 38.25], [-9.03, -6.78, 37.09], [-11.84, -6.04, 35.96], [-10.74, -4.12, 34.75], [-8.5, -5.04, 34.6], [-10.91, -5.81, 32.84], [-12.43, -7.88, 32.83], [-9.08, -5.22, 31.48], [-6.01, -7.49, 47.15], [-5.06, -5.63, 45.78], [-2.78, -6.57, 45.8], [-5.27, -7.31, 44.03], [-6.76, -9.36, 43.86], [-3.7, -6.79, 42.65], [-5.81, -9.02, 41.53], [-4.69, -7.13, 40.36], [-2.43, -8.07, 40.09], [-4.9, -8.83, 38.52], [-7.16, -7.88, 38.25], [-3.36, -8.28, 37.09], [-6.16, -7.55, 35.96], [-5.05, -5.62, 34.75], [-2.81, -6.55, 34.57], [-5.22, -7.32, 32.85], [-6.74, -9.35, 32.84], [-3.46, -6.71, 31.45], [-10.93, -8.99, 47.15], [-9.98, -7.12, 45.78], [-7.7, -8.07, 45.8], [-10.19, -8.8, 44.03], [-9.03, -0.37, 43.86], [-8.62, -8.29, 42.65], [-8.08, -0.03, 41.53], [-9.61, -8.63, 40.36], [-7.35, -9.57, 40.09], [-9.82, -10.32, 38.52], [-12.08, -9.38, 38.25], [-8.28, -9.78, 37.09], [-11.09, -9.04, 35.96], [-9.99, -7.12, 34.76], [-7.74, -8.08, 34.6], [-10.18, -8.83, 32.83], [-9.03, -0.41, 32.8], [-8.42, -8.15, 31.55], [-2.6, -0.0, 47.15], [-4.3, -8.62, 45.78], [-12.62, -9.57, 45.8], [-4.51, -10.3, 44.03], [-3.36, -1.87, 43.86], [-2.94, -9.78, 42.65], [-2.41, -1.53, 41.53], [-3.94, -10.13, 40.36], [-9.62, -0.59, 40.09], [-1.49, -1.34, 38.52], [-3.75, -0.39, 38.25], [-10.55, -0.79, 37.09], [-2.75, -0.05, 35.96], [-4.3, -8.62, 34.76], [-12.65, -9.57, 34.57], [-4.48, -10.32, 32.84], [-3.37, -1.88, 32.81], [-2.76, -9.75, 31.47], [-7.52, -1.5, 47.15], [-9.22, -10.12, 45.78], [-4.3, -0.58, 45.8], [-6.78, -1.32, 44.03], [-8.28, -3.37, 43.86], [-5.21, -0.8, 42.65], [-7.33, -3.03, 41.53], [-6.21, -1.14, 40.36], [-3.95, -2.08, 40.09], [-6.41, -2.83, 38.52], [-8.67, -1.89, 38.25], [-4.87, -2.29, 37.09], [-7.68, -1.55, 35.95], [-9.23, -10.12, 34.75], [-4.32, -0.56, 34.57], [-6.75, -1.32, 32.81], [-8.26, -3.38, 32.83], [-5.02, -0.69, 31.44], [-1.84, -3.0, 47.15], [-0.9, -1.13, 45.78], [-9.22, -2.08, 45.8], [-1.11, -2.81, 44.03], [-2.6, -4.87, 43.86], [-10.13, -2.29, 42.65], [-1.65, -4.53, 41.53], [-11.13, -2.64, 40.36], [-8.87, -3.58, 40.09], [-11.33, -4.33, 38.52], [-3.0, -3.39, 38.25], [-9.79, -3.78, 37.09], [-2.0, -3.05, 35.96], [-0.9, -1.14, 34.75], [-9.25, -2.06, 34.57], [-1.13, -2.84, 32.82], [-2.6, -4.87, 32.8], [-9.99, -2.33, 31.5], [-6.76, -4.49, 47.15], [-5.82, -2.63, 45.78], [-3.54, -3.58, 45.8], [-6.03, -4.31, 44.03], [-7.52, -6.37, 43.86], [-4.45, -3.79, 42.65], [-6.57, -6.02, 41.53], [-5.45, -4.13, 40.36], [-3.19, -5.08, 40.09], [-5.65, -5.83, 38.52], [-7.92, -4.89, 38.25], [-4.11, -5.28, 37.09], [-6.91, -4.53, 35.96], [-5.81, -2.62, 34.75], [-3.57, -3.56, 34.56], [-6.01, -4.33, 32.85], [-7.48, -6.36, 32.9], [-4.33, -3.71, 31.48]], "relaxed_positions_A": [[-5.29, -5.9, 6.61], [-7.95, -10.29, 6.94], [-7.95, -2.86, 6.71], [-5.3, -8.7, 7.68], [-5.3, -3.07, 8.16], [-7.95, -7.77, 8.87], [-7.94, -0.84, 9.16], [-5.3, -5.87, 9.8], [-7.95, -3.81, 10.24], [-5.3, -8.67, 11.02], [-5.3, -1.7, 11.01], [-7.95, -6.58, 11.72], [-7.95, -1.01, 12.4], [-5.3, -5.91, 13.09], [-7.95, -9.41, 13.09], [-7.95, -3.83, 13.78], [-5.3, -1.75, 14.46], [-7.95, -6.65, 15.15], [-5.3, -10.15, 15.15], [-5.3, -4.57, 15.84], [-7.95, -9.48, 16.53], [-7.95, -3.9, 17.22], [-5.3, -7.4, 17.22], [-5.3, -1.83, 17.91], [-5.3, -10.22, 18.59], [-5.3, -4.64, 19.28], [-7.95, -8.14, 19.28], [-7.95, -2.57, 19.97], [-5.3, -7.47, 20.65], [-5.3, -1.9, 21.34], [-7.95, -5.4, 21.34], [-5.3, -10.3, 22.03], [-7.95, -8.21, 22.72], [-7.95, -2.64, 23.4], [-5.3, -6.14, 23.41], [-5.3, -0.56, 24.09], [-7.95, -5.47, 24.78], [-5.29, -10.1, 25.16], [-5.37, -3.49, 25.29], [-8.09, -8.41, 26.15], [-5.38, -6.24, 26.76], [-4.52, -1.17, 27.34], [-8.26, -4.63, 28.52], [-5.48, -9.05, 27.9], [-5.4, -3.7, 29.14], [-8.16, -9.38, 29.27], [-7.79, -1.29, 29.67], [-5.95, -6.79, 30.03], [-10.59, -5.9, 6.61], [-2.65, -10.29, 6.94], [-2.65, -2.86, 6.71], [-10.6, -8.7, 7.68], [-10.6, -3.07, 8.16], [-2.65, -7.77, 8.87], [-2.64, -0.84, 9.16], [-10.6, -5.87, 9.8], [-2.65, -3.81, 10.24], [-10.59, -8.67, 11.02], [-10.6, -1.7, 11.01], [-2.65, -6.58, 11.72], [-2.65, -1.01, 12.4], [-10.6, -5.91, 13.09], [-2.65, -9.41, 13.09], [-2.65, -3.83, 13.78], [-10.6, -1.75, 14.46], [-2.65, -6.65, 15.15], [-10.6, -10.15, 15.15], [-10.6, -4.57, 15.84], [-2.65, -9.48, 16.53], [-2.65, -3.9, 17.22], [-10.6, -7.4, 17.22], [-10.6, -1.83, 17.91], [-10.6, -10.22, 18.59], [-10.6, -4.64, 19.28], [-2.65, -8.14, 19.28], [-2.65, -2.57, 19.97], [-10.6, -7.47, 20.65], [-10.6, -1.9, 21.34], [-2.65, -5.4, 21.34], [-10.6, -10.3, 22.03], [-2.65, -8.21, 22.72], [-2.65, -2.64, 23.4], [-10.6, -6.14, 23.41], [-10.6, -0.56, 24.09], [-2.65, -5.47, 24.78], [-7.92, -0.15, 25.54], [-10.54, -3.33, 25.52], [-2.64, -8.31, 25.98], [-10.62, -6.33, 26.54], [-0.14, -0.45, 27.47], [-2.64, -4.48, 28.11], [-10.84, -8.97, 27.96], [-10.75, -2.99, 29.15], [-2.94, -8.27, 29.25], [-2.29, -0.79, 30.0], [-10.73, -6.86, 30.1], [-11.66, -5.99, 47.19], [-10.71, -4.12, 45.82], [-8.44, -5.07, 45.85], [-10.92, -5.81, 44.08], [-12.42, -7.86, 43.9], [-9.35, -5.29, 42.7], [-11.46, -7.52, 41.57], [-10.35, -5.63, 40.4], [-8.09, -6.57, 40.13], [-10.55, -7.32, 38.57], [-2.22, -6.38, 38.3], [-9.01, -6.78, 37.13], [-11.82, -6.03, 36.01], [-10.71, -4.12, 34.79], [-8.46, -5.02, 34.63], [-10.87, -5.8, 32.91], [-12.42, -7.89, 32.86], [-9.05, -5.23, 31.53], [-5.98, -7.49, 47.19], [-5.04, -5.62, 45.82], [-2.76, -6.57, 45.85], [-5.25, -7.3, 44.08], [-6.74, -9.36, 43.9], [-3.67, -6.78, 42.7], [-5.79, -9.02, 41.57], [-4.67, -7.13, 40.4], [-2.41, -8.07, 40.13], [-4.87, -8.82, 38.57], [-7.14, -7.88, 38.3], [-3.33, -8.27, 37.13], [-6.13, -7.53, 36.02], [-5.02, -5.61, 34.8], [-2.76, -6.54, 34.59], [-5.18, -7.3, 32.94], [-6.74, -9.36, 32.87], [-3.49, -6.71, 31.51], [-10.9, -8.98, 47.19], [-9.96, -7.12, 45.82], [-7.68, -8.07, 45.85], [-10.17, -8.8, 44.08], [-9.01, -0.37, 43.9], [-8.59, -8.28, 42.7], [-8.06, -0.03, 41.57], [-9.59, -8.62, 40.4], [-7.33, -9.57, 40.13], [-9.79, -10.32, 38.57], [-12.05, -9.38, 38.3], [-8.25, -9.77, 37.13], [-11.07, -9.03, 36.0], [-9.96, -7.12, 34.79], [-7.7, -8.07, 34.64], [-10.15, -8.82, 32.94], [-9.01, -0.42, 32.83], [-8.45, -8.13, 31.62], [-2.58, 0.0, 47.19], [-4.28, -8.62, 45.82], [-12.6, -9.56, 45.85], [-4.49, -10.3, 44.08], [-3.33, -1.87, 43.9], [-2.92, -9.78, 42.7], [-2.38, -1.53, 41.57], [-3.91, -10.12, 40.4], [-9.6, -0.58, 40.13], [-1.47, -1.33, 38.57], [-3.73, -0.39, 38.3], [-10.52, -0.78, 37.13], [-2.74, -0.04, 36.01], [-4.27, -8.61, 34.8], [-12.62, -9.56, 34.6], [-4.45, -10.31, 32.94], [-3.34, -1.88, 32.85], [-2.79, -9.76, 31.54], [-7.5, -1.5, 47.19], [-9.2, -10.12, 45.82], [-4.27, -0.58, 45.85], [-6.76, -1.31, 44.08], [-8.25, -3.37, 43.9], [-5.19, -0.79, 42.7], [-7.3, -3.02, 41.57], [-6.18, -1.14, 40.4], [-3.92, -2.08, 40.13], [-6.39, -2.83, 38.57], [-8.65, -1.89, 38.3], [-4.85, -2.28, 37.13], [-7.66, -1.54, 36.01], [-9.2, -10.11, 34.8], [-4.29, -0.55, 34.6], [-6.71, -1.31, 32.91], [-8.23, -3.37, 32.86], [-5.06, -0.69, 31.51], [-1.82, -2.99, 47.19], [-0.87, -1.13, 45.82], [-9.19, -2.07, 45.85], [-1.08, -2.81, 44.08], [-2.58, -4.86, 43.9], [-10.11, -2.29, 42.7], [-1.62, -4.52, 41.57], [-11.1, -2.63, 40.4], [-8.84, -3.58, 40.13], [-11.31, -4.33, 38.57], [-2.97, -3.39, 38.3], [-9.77, -3.78, 37.13], [-1.99, -3.04, 36.01], [-0.88, -1.13, 34.8], [-9.21, -2.05, 34.59], [-1.09, -2.8, 32.93], [-2.57, -4.86, 32.82], [-9.99, -2.33, 31.57], [-6.74, -4.49, 47.19], [-5.79, -2.63, 45.82], [-3.52, -3.57, 45.85], [-6.0, -4.31, 44.08], [-7.5, -6.36, 43.9], [-4.43, -3.79, 42.7], [-6.54, -6.02, 41.57], [-5.43, -4.13, 40.4], [-3.17, -5.08, 40.13], [-5.63, -5.83, 38.57], [-7.89, -4.88, 38.3], [-4.09, -5.28, 37.13], [-6.89, -4.53, 36.02], [-5.79, -2.62, 34.8], [-3.53, -3.55, 34.59], [-5.96, -4.3, 32.94], [-7.45, -6.36, 32.94], [-4.34, -3.69, 31.54]], "largest_force_eV_per_A": 0.055}, "run_times": ["structure search with the learned potential PET-MAD and D3 (222 atoms): 533 s on 16 vCPUs (AMD EPYC).", "r²SCAN+rVV10 potentials and edges of a bulk crystal in our DFT code (8 atoms): 9 s on 16 vCPUs (AMD EPYC).", "HSE06 band edges of a bulk crystal in our DFT code (8 atoms): 10 s on 16 vCPUs (AMD EPYC).", "r²SCAN+rVV10 relaxation of a slab in our DFT code, 5 runs (96 to 222 atoms): 47 to 833 s each on 16 vCPUs (AMD EPYC, Intel Xeon).", "r²SCAN+rVV10 single point of a slab in our DFT code, 2 runs (222 atoms): 372 to 726 s each on 60 vCPUs (AMD EPYC, Intel Xeon).", "r²SCAN+rVV10 single point of a slab in our DFT code, 3 runs (96 to 126 atoms): 141 to 301 s each on 16 vCPUs (AMD EPYC, Intel Xeon)."]}